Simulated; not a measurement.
{"series": "Selective deposition: each precursor on a layer of SiMe₂(NMe₂)₂ [bis(dimethylamino)dimethylsilane] on amorphous Al₂O₃ with 7.2 OH per nm²", "what_changes": "the precursor", "about": "These values are gathered from the members' own records, and the series may have further members that aren't given here. A pair of members is compared in the methods that have both. The methods disagree on it if two put it in opposite orders, each by more than any stated margin, and it's otherwise too close to tell if one is within that margin. Signs are counted likewise. A percentage is null where the mean size is within the margin. Agreement between methods doesn't show that they're right.", "quantities": [{"quantity": "the whole precursor's adsorption energy on the full layer, in eV", "methods_and_checks": ["Plane-wave PAW DFT on slabs in the DFT code. Learned potentials proposed the structures, r²SCAN+rVV10 converged them, and any other method is a single point on those. Energies have no zero-point terms. Each member has the fastest of its searched reactions, by transition-state theory at 250 °C and 10 Pa, so the sort can change along the series. A product can fall back until its by-product leaves, or until a further step uses it up, which is assumed to take a second. An H atom that splits off an arriving molecule on a metal is assumed not to return. The layer is one packing in a small periodic cell, on an ideal slab, and a missing molecule repeats in every cell. A real layer has a range of gaps, and boundaries and dirt, and can spread aside to make room. A co-reactant can also change it, as by hydrolysing a silane's remaining ligands. So these numbers don't say whether a real film grows. No barrier in a layer has been checked against a measurement. Forty cases on layers were searched again, from another seed and with twice the effort. In r²SCAN+rVV10, 76 bound states moved by 0.06 eV on average (5% of the binding), and three were lower by 0.2 to 0.9 eV. 126 reactions' tops moved by 0.15 eV (13% of their mean distance from the gas's level): 12 were lower by 0.2 to 1.3 eV, and 14 higher by 0.2 to 1.0. So the fastest rate at 250 °C moved over a hundredfold on 17 of 75 faces. Both searches share their potentials and their rules for sites, and can miss the same path. These are calculated steps on ideal slabs, and no forecast of whether or where a film grows, even where the methods agree. A rule that we built on such steps called 22 of 50 published cases of selective deposition rightly (44%), where always saying “no selectivity” gets 25."], "members": [{"member": "AlMe₂(OiPr) [isopropoxodimethylaluminium]", "r²SCAN+rVV10": -1.96, "rev-vdW-DF2": -1.68, "optB88-vdW": -1.98, "HSE06-D3(BJ)": -1.92, "ωB97M-V": -1.97}, {"member": "AlMe₃ [trimethylaluminium]", "r²SCAN+rVV10": -1.7, "rev-vdW-DF2": -1.48, "optB88-vdW": -1.7, "HSE06-D3(BJ)": -1.69, "ωB97M-V": -1.67}, {"member": "Hf(NMe₂)₄ [tetrakis(dimethylamido)hafnium]", "r²SCAN+rVV10": -0.64, "rev-vdW-DF2": -0.55, "optB88-vdW": -0.86, "HSE06-D3(BJ)": -0.68, "ωB97M-V": -0.71}, {"member": "HfCl₄ [hafnium tetrachloride]", "r²SCAN+rVV10": -1.46, "rev-vdW-DF2": -1.0, "optB88-vdW": -1.27, "HSE06-D3(BJ)": -1.61, "ωB97M-V": -1.76}, {"member": "Mo(CO)₆ [hexacarbonylmolybdenum]", "r²SCAN+rVV10": -0.54, "rev-vdW-DF2": -0.43, "optB88-vdW": -0.71, "HSE06-D3(BJ)": -0.59, "ωB97M-V": -0.58}, {"member": "Mo(MeCp)(CO)₂(NO) [dicarbonyl(methylcyclopentadienyl)(nitrosyl)molybdenum]", "r²SCAN+rVV10": -0.64, "rev-vdW-DF2": -0.54, "optB88-vdW": -0.84, "HSE06-D3(BJ)": -0.67, "ωB97M-V": -0.71}, {"member": "Mo(NtBu)₂(NMe₂)₂ [bis(tert-butylimido)bis(dimethylamido)molybdenum]", "r²SCAN+rVV10": -0.69, "rev-vdW-DF2": -0.57, "optB88-vdW": -0.97, "HSE06-D3(BJ)": -0.76, "ωB97M-V": -0.83}, {"member": "Mo(PhEt)₂ [bis(ethylbenzene)molybdenum]", "r²SCAN+rVV10": -0.83, "rev-vdW-DF2": -0.74, "optB88-vdW": -1.08, "HSE06-D3(BJ)": -0.88}, {"member": "Mo(cht)(CO)₃ [tricarbonyl(cycloheptatriene)molybdenum]", "r²SCAN+rVV10": -0.68, "rev-vdW-DF2": -0.6, "optB88-vdW": -0.86, "HSE06-D3(BJ)": -0.72, "ωB97M-V": -0.74}, {"member": "MoCl₅ [molybdenum pentachloride]", "note": "It binds more strongly beyond a barrier to its entry.", "r²SCAN+rVV10": -0.68, "rev-vdW-DF2": -0.62, "optB88-vdW": -0.84, "HSE06-D3(BJ)": -0.66}, {"member": "MoCp₂H₂ [bis(cyclopentadienyl)dihydridomolybdenum]", "r²SCAN+rVV10": -0.59, "rev-vdW-DF2": -0.54, "optB88-vdW": -0.78, "HSE06-D3(BJ)": -0.64, "ωB97M-V": -0.69}, {"member": "MoF₆ [molybdenum hexafluoride]", "note": "No sound bound state of the whole precursor was found."}, {"member": "MoOCl₄ [tetrachlorooxomolybdenum]", "r²SCAN+rVV10": -0.74, "rev-vdW-DF2": -0.67, "optB88-vdW": -0.91, "HSE06-D3(BJ)": -0.72}, {"member": "MoOF₄ [tetrafluorooxomolybdenum]", "r²SCAN+rVV10": -1.44, "rev-vdW-DF2": -1.07, "optB88-vdW": -1.34, "HSE06-D3(BJ)": -1.38}, {"member": "MoO₂Br₂ [dibromodioxomolybdenum]", "r²SCAN+rVV10": -1.31, "rev-vdW-DF2": -1.03, "optB88-vdW": -1.26, "HSE06-D3(BJ)": -1.53}, {"member": "MoO₂Cl₂ [dichlorodioxomolybdenum]", "r²SCAN+rVV10": -1.5, "rev-vdW-DF2": -1.2, "optB88-vdW": -1.45, "HSE06-D3(BJ)": -1.65}, {"member": "Ru(EtCp)₂ [bis(ethylcyclopentadienyl)ruthenium]", "r²SCAN+rVV10": -0.71, "rev-vdW-DF2": -0.66, "optB88-vdW": -0.95, "HSE06-D3(BJ)": -0.77, "ωB97M-V": -0.81}, {"member": "Ru(tmm)(CO)₃ [tricarbonyl(trimethylenemethane)ruthenium]", "r²SCAN+rVV10": -0.55, "rev-vdW-DF2": -0.49, "optB88-vdW": -0.72, "HSE06-D3(BJ)": -0.57, "ωB97M-V": -0.6}, {"member": "WF₆ [tungsten hexafluoride]", "r²SCAN+rVV10": -0.39, "rev-vdW-DF2": -0.3, "optB88-vdW": -0.49, "HSE06-D3(BJ)": -0.4}]}, {"quantity": "the energy of the fastest reaction's top on the full layer, from the reactants, in eV"}, {"quantity": "the whole precursor's adsorption energy on the layer with one molecule missing, in eV", "methods_and_checks": ["Plane-wave PAW DFT on slabs in the DFT code. Learned potentials proposed the structures, r²SCAN+rVV10 converged them, and any other method is a single point on those. Energies have no zero-point terms. Each member has the fastest of its searched reactions, by transition-state theory at 250 °C and 10 Pa, so the sort can change along the series. A product can fall back until its by-product leaves, or until a further step uses it up, which is assumed to take a second. An H atom that splits off an arriving molecule on a metal is assumed not to return. The layer is one packing in a small periodic cell, on an ideal slab, and a missing molecule repeats in every cell. A real layer has a range of gaps, and boundaries and dirt, and can spread aside to make room. A co-reactant can also change it, as by hydrolysing a silane's remaining ligands. So these numbers don't say whether a real film grows. No barrier in a layer has been checked against a measurement. Forty cases on layers were searched again, from another seed and with twice the effort. In r²SCAN+rVV10, 76 bound states moved by 0.06 eV on average (5% of the binding), and three were lower by 0.2 to 0.9 eV. 126 reactions' tops moved by 0.15 eV (13% of their mean distance from the gas's level): 12 were lower by 0.2 to 1.3 eV, and 14 higher by 0.2 to 1.0. So the fastest rate at 250 °C moved over a hundredfold on 17 of 75 faces. Both searches share their potentials and their rules for sites, and can miss the same path. These are calculated steps on ideal slabs, and no forecast of whether or where a film grows, even where the methods agree. A rule that we built on such steps called 22 of 50 published cases of selective deposition rightly (44%), where always saying “no selectivity” gets 25."], "members": [{"member": "AlMe₂(OiPr) [isopropoxodimethylaluminium]", "r²SCAN+rVV10": -2.52, "rev-vdW-DF2": -2.2, "optB88-vdW": -2.53, "HSE06-D3(BJ)": -2.54, "ωB97M-V": -2.57}, {"member": "AlMe₃ [trimethylaluminium]", "r²SCAN+rVV10": -1.81, "rev-vdW-DF2": -1.57, "optB88-vdW": -1.75, "HSE06-D3(BJ)": -1.85, "ωB97M-V": -1.78}, {"member": "Hf(NMe₂)₄ [tetrakis(dimethylamido)hafnium]", "r²SCAN+rVV10": -1.51, "rev-vdW-DF2": -1.27, "optB88-vdW": -1.71, "HSE06-D3(BJ)": -1.57, "ωB97M-V": -1.6}, {"member": "HfCl₄ [hafnium tetrachloride]", "r²SCAN+rVV10": -2.67, "rev-vdW-DF2": -2.25, "optB88-vdW": -2.5, "HSE06-D3(BJ)": -2.85, "ωB97M-V": -2.9}, {"member": "Mo(CO)₆ [hexacarbonylmolybdenum]", "r²SCAN+rVV10": -0.79, "rev-vdW-DF2": -0.63, "optB88-vdW": -0.93, "HSE06-D3(BJ)": -0.86, "ωB97M-V": -0.84}, {"member": "Mo(MeCp)(CO)₂(NO) [dicarbonyl(methylcyclopentadienyl)(nitrosyl)molybdenum]", "r²SCAN+rVV10": -1.07, "rev-vdW-DF2": -0.88, "optB88-vdW": -1.21, "HSE06-D3(BJ)": -1.09, "ωB97M-V": -1.25}, {"member": "Mo(NtBu)₂(NMe₂)₂ [bis(tert-butylimido)bis(dimethylamido)molybdenum]", "note": "It binds more strongly beyond a barrier to its entry.", "r²SCAN+rVV10": -1.25, "rev-vdW-DF2": -1.1, "optB88-vdW": -1.63, "HSE06-D3(BJ)": -1.36, "ωB97M-V": -1.41}, {"member": "Mo(PhEt)₂ [bis(ethylbenzene)molybdenum]", "r²SCAN+rVV10": -1.34, "rev-vdW-DF2": -1.16, "optB88-vdW": -1.62, "HSE06-D3(BJ)": -1.43}, {"member": "Mo(cht)(CO)₃ [tricarbonyl(cycloheptatriene)molybdenum]", "r²SCAN+rVV10": -1.14, "rev-vdW-DF2": -0.87, "optB88-vdW": -1.28, "HSE06-D3(BJ)": -1.12, "ωB97M-V": -1.1}, {"member": "MoCl₅ [molybdenum pentachloride]", "r²SCAN+rVV10": -1.7, "rev-vdW-DF2": -1.49, "optB88-vdW": -1.74, "HSE06-D3(BJ)": -1.79}, {"member": "MoCp₂H₂ [bis(cyclopentadienyl)dihydridomolybdenum]", "r²SCAN+rVV10": -1.11, "rev-vdW-DF2": -1.02, "optB88-vdW": -1.29, "HSE06-D3(BJ)": -1.25, "ωB97M-V": -1.24}, {"member": "MoF₆ [molybdenum hexafluoride]", "r²SCAN+rVV10": -1.27, "rev-vdW-DF2": -0.85, "optB88-vdW": -1.1, "HSE06-D3(BJ)": -1.08}, {"member": "MoOCl₄ [tetrachlorooxomolybdenum]", "r²SCAN+rVV10": -1.06, "rev-vdW-DF2": -0.76, "optB88-vdW": -1.03, "HSE06-D3(BJ)": -1.31}, {"member": "MoOF₄ [tetrafluorooxomolybdenum]", "r²SCAN+rVV10": -1.57, "rev-vdW-DF2": -1.33, "optB88-vdW": -1.48, "HSE06-D3(BJ)": -1.58}, {"member": "MoO₂Br₂ [dibromodioxomolybdenum]", "r²SCAN+rVV10": -1.56, "rev-vdW-DF2": -1.23, "optB88-vdW": -1.48, "HSE06-D3(BJ)": -1.74}, {"member": "MoO₂Cl₂ [dichlorodioxomolybdenum]", "r²SCAN+rVV10": -1.45, "rev-vdW-DF2": -1.23, "optB88-vdW": -1.39, "HSE06-D3(BJ)": -1.54, "ωB97M-V": -1.4}, {"member": "Ru(EtCp)₂ [bis(ethylcyclopentadienyl)ruthenium]", "r²SCAN+rVV10": -1.17, "rev-vdW-DF2": -1.06, "optB88-vdW": -1.44, "HSE06-D3(BJ)": -1.28, "ωB97M-V": -1.31}, {"member": "Ru(tmm)(CO)₃ [tricarbonyl(trimethylenemethane)ruthenium]", "r²SCAN+rVV10": -0.81, "rev-vdW-DF2": -0.68, "optB88-vdW": -0.97, "HSE06-D3(BJ)": -0.84, "ωB97M-V": -0.87}, {"member": "WF₆ [tungsten hexafluoride]", "r²SCAN+rVV10": -1.09, "rev-vdW-DF2": -0.77, "optB88-vdW": -0.92, "HSE06-D3(BJ)": -1.05}]}, {"quantity": "the energy of the fastest reaction's top on the layer with one molecule missing, from the reactants, in eV"}]}